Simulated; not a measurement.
{"material": "I4/mmm Ba₂PbO₄(110) on F-43m CdTe(110)", "family": "junctions of semiconductors and insulators", "design": {"substrate": "CdTe", "film": "Ba2PbO4", "fit": 1}, "method": "One abrupt interface between two stoichiometric slabs in vacuum, at 0 K, with the film strained to the substrate. Indices are on the axes of each space group's standard setting. Each crystal was relaxed beforehand in r²SCAN+rVV10 in VASP. The learned potential PET-MAD ranked its faces and endings, and with D3 chose the arrangement, and but for magnetic metals and some other magnets set the film's thinning and inner displacements and each slab's far face, which DFT holds as they are. r²SCAN+rVV10 in our DFT code (PAW, 480 eV, dipole correction) relaxed up to 6 Å on each side of the interface, and the same atoms of each slab alone, for up to three pairs of endings. The values are those of the pair with the highest work of separation less the cost of its two cuts, which is the potential's less what the bare slabs gain in DFT. Band edges are those of the unstrained bulk crystals in HSE06, plus any spin–orbit shift from r²SCAN in VASP, lined up by the atoms' potentials in each slab's middle, and followed to the interface along any field there.", "check_against_measurements": {"summary": "The valence offsets were compared with published measurements on 103 pairs, whatever face was measured, and the conduction offsets on 40, many of them derived from measured gaps. They were 0.91 and 0.93 eV off (root mean square). Half of the valence offsets were within 0.38 eV, but 19 missed by over 1 eV, and the worst by 3.9 eV. Sorted afterwards, those with a face that is said to be made neutral by a partly filled plane, or with a warning of a field, did no better than predicting no change, and those with a gap of over 6 eV were about 1.2 eV off. The work and the dipole are unchecked. About a fifth of the library was added after this comparison: most of its magnets, ordered alloys and semimetals, every crystal of over 24 atoms, and those with Pr, Nd or a noble gas.", "properties": {"valence offset": {"bar": "missed, with a mean error in a change of 0.92 eV, against a bar of 0.35 and 1.76 for predicting no change", "least_change_taken_as_resolved": "0.95 eV"}, "conduction offset": {"bar": "missed, with a mean error in a change of 0.70 eV, against a bar of 0.35 and 1.42 for predicting no change", "least_change_taken_as_resolved": "0.95 eV"}}}, "known_limit": "Our DFT code often warns that a k-mesh, which is shifted off Γ, lacks the crystal's symmetry. For 107 bulk crystals with that warning, the HSE06 gaps were within 0.1 eV of VASP's. Its effect on the slabs is untested.", "warnings": ["Nothing tests how far the two crystals would react in time, or whether this interface could be grown. Other faces, endings or oxygen contents can give very different values."], "caution": "Some of these results are doubtful; see the notes after them.", "substrate": {"formula": "CdTe", "space_group": "F-43m", "lattice_lengths_A": [6.527, 6.527, 6.527], "face": "(110)", "cells_in_the_ending": 1, "outer_planes_before_relaxing": "CdTe, CdTe at 2.3 Å", "on_the_relaxed_bare_face": "each element's outermost atom lies at a depth of 0.0 Å for Te and 0.8 Å for Cd", "hse06_gap_eV": 1.29, "r2scan_rvv10_gap_without_spin_orbit_coupling_eV": 1.17, "spin_orbit_coupling_included": true, "bare_ionisation_energy_eV": 5.45, "bare_electron_affinity_eV": 4.16}, "film": {"formula": "Ba2PbO4", "space_group": "I4/mmm", "lattice_lengths_A": [4.31, 4.31, 13.245], "face": "(110)", "cells_in_the_ending": 1, "outer_planes_before_relaxing": "O, Ba₂PbO₂ at 1.5 Å (the cut goes through a plane of O₂, and leaves it partly filled, with O)", "on_the_relaxed_bare_face": "each element's outermost atom lies at a depth of 0.0 Å for O, 1.0 Å for Pb and 1.2 Å for Ba", "note": "The lattice lengths are the unstrained crystal's, and the bare levels the strained film's.", "hse06_gap_eV": 2.41, "r2scan_rvv10_gap_without_spin_orbit_coupling_eV": 1.74, "spin_orbit_coupling_included": true, "bare_ionisation_energy_eV": 6.43, "bare_electron_affinity_eV": 4.02}, "fit": "3 cells of Ba₂PbO₄(110) on 4 of CdTe(110), with [3-31] along [1-1-1], in 120.5 Å² and 206 atoms; the film is strained by +0.9% and −1.4% in the plane and +0.2% along its normal", "values": {"valence_offset_eV": -1.65, "conduction_offset_eV": -0.53, "work_of_separation_J_per_m2": 0.59, "shortest_distance_across_A": 2.19, "interface_dipole_eV": -0.67, "alignment": "staggered (type II), with the lower conduction edge in Ba₂PbO₄ and the higher valence edge in CdTe"}, "standard_errors": {}, "definitions": {"valence_offset_eV": "The film's valence edge less the substrate's.", "conduction_offset_eV": "The film's conduction edge less the substrate's.", "work_of_separation_J_per_m2": "The energy to part the interface into two relaxed slabs, with the film still strained.", "shortest_distance_across_A": "The shortest distance between an atom of the substrate and one of the film.", "interface_dipole_eV": "How far joining raises the film's levels against the substrate's, from where a common vacuum level puts them."}, "search": ["the learned potential PET-MAD, with D3's dispersion, relaxed 32 placings, and has a work of separation of 0.63 J/m² for this one", "CdTe ends, before relaxing and in one cell of its face, in CdTe, CdTe at 2.3 Å", "Ba₂PbO₄ ends, before relaxing and in one cell of its face, in O, Ba₂PbO₂ at 1.5 Å (the cut goes through a plane of O₂, and leaves it partly filled, with O)"], "other_endings": [], "bonding": "shortest distance across 2.19 Å (O–Cd, the film's atom first); contacts within 1.17 times their covalent radii and 0.7 Å of both atoms' shortest: O–Cd 2.5 per nm² at 2.19–2.23 Å, Ba–Te 5.0 per nm² at 3.50–4.05 Å", "structure": {"cell_A": [[9.23, 6.527, 0.0], [-9.23, 6.527, 0.0], [0.0, 0.0, 53.76]], "symbols": "Cd Te Cd Te Cd Te Cd Te Cd Te Cd Te Cd Te Cd Te Cd Te Cd Te Cd Te Cd Te Cd Te Cd Te Cd Te Cd Te Cd Te Cd Te Cd Te Cd Te Cd Te Cd Te Cd Te Cd Te Cd Te Cd Te Cd Te Cd Te Cd Te Cd Te Cd Te Cd Te Cd Te Cd Te Cd Te Cd Te Cd Te Cd Te Cd Te Cd Te O Ba Ba Pb O O O O Ba Ba Pb O O O O Ba Ba Pb O O O O Ba Ba Pb O O O O Ba Ba Pb O O O O Ba Ba Pb O O O O Ba Ba Pb O O O O Ba Ba Pb O O O O Ba Ba Pb O O O O Ba Ba Pb O O O O Ba Ba Pb O O O O Ba Ba Pb O O O O Ba Ba Pb O O O O Ba Ba Pb O O O O Ba Ba Pb O O O O Ba Ba Pb O O O O Ba Ba Pb O O O O Ba Ba Pb O O O", "substrate_atoms": 80, "positions_from_the_learned_potential_A": [[-2.31, 10.26, 7.41], [4.61, 5.04, 6.61], [-4.62, 6.46, 9.03], [-2.31, 8.11, 9.15], [-2.31, 9.79, 11.42], [4.62, 4.9, 11.42], [4.62, 6.53, 13.72], [-2.31, 8.16, 13.72], [-2.31, 9.79, 16.03], [4.62, 4.9, 16.03], [-4.62, 6.53, 18.34], [-2.31, 8.16, 18.34], [-2.31, 9.79, 20.65], [4.62, 4.9, 20.65], [-4.62, 6.53, 22.95], [-2.31, 8.16, 22.95], [-2.27, 9.97, 25.14], [4.6, 4.96, 25.23], [-4.6, 7.1, 26.79], [-2.38, 8.57, 27.53], [2.3, 3.73, 7.41], [-0.0, 5.04, 6.61], [-0.0, 12.99, 9.03], [-6.93, 8.11, 9.15], [2.31, 3.26, 11.42], [0.0, 4.9, 11.42], [0.0, 6.53, 13.72], [2.31, 1.63, 13.72], [2.31, 3.26, 16.03], [0.0, 4.9, 16.03], [0.0, 0.0, 18.34], [2.31, 1.63, 18.34], [2.31, 3.26, 20.65], [0.0, 4.9, 20.65], [0.0, 0.0, 22.95], [2.31, 1.63, 22.95], [2.25, 3.38, 25.2], [-0.12, 4.88, 25.22], [-8.75, 6.47, 27.5], [2.4, 1.98, 27.58], [2.3, 10.26, 7.41], [-0.0, 11.57, 6.61], [-0.0, 6.46, 9.03], [2.3, 8.11, 9.15], [2.31, 9.79, 11.42], [0.0, 11.42, 11.42], [0.0, 13.05, 13.72], [2.31, 8.16, 13.72], [2.31, 9.79, 16.03], [0.0, 11.42, 16.03], [0.0, 6.53, 18.34], [2.31, 8.16, 18.34], [2.31, 9.79, 20.65], [0.0, 11.42, 20.65], [0.0, 6.53, 22.95], [2.31, 8.16, 22.95], [2.31, 9.6, 25.42], [0.14, 11.41, 25.23], [-0.49, 6.51, 27.48], [2.06, 7.93, 27.62], [-2.31, 3.73, 7.41], [-4.62, 5.04, 6.61], [4.61, 6.46, 9.03], [6.92, 8.11, 9.15], [-2.31, 3.26, 11.42], [-4.62, 4.9, 11.42], [-4.62, 6.53, 13.72], [6.92, 8.16, 13.72], [-2.31, 3.26, 16.03], [-4.62, 4.9, 16.03], [4.62, 6.53, 18.34], [6.92, 8.16, 18.34], [-2.31, 3.26, 20.65], [-4.62, 4.9, 20.65], [4.62, 6.53, 22.95], [-2.31, 1.63, 22.95], [-2.24, 3.04, 25.43], [-4.58, 4.77, 25.26], [4.62, 6.61, 27.51], [7.14, 7.95, 27.71], [7.38, 5.63, 47.15], [0.1, 7.57, 45.94], [-2.98, 10.21, 45.94], [-0.02, 12.16, 46.12], [0.41, 10.1, 46.08], [-2.67, 7.68, 46.07], [-7.43, 5.63, 44.62], [-1.19, 12.16, 44.32], [-2.85, 7.49, 42.95], [0.23, 10.3, 42.95], [6.34, 5.63, 42.99], [-2.93, 10.01, 43.02], [0.15, 7.77, 43.01], [7.87, 5.63, 41.43], [-7.51, 5.63, 41.43], [0.18, 7.52, 39.9], [-2.9, 10.26, 39.9], [0.18, 12.16, 39.9], [0.18, 10.03, 39.9], [-2.9, 7.76, 39.89], [-7.51, 5.63, 38.37], [7.87, 5.63, 38.37], [-2.9, 7.52, 36.84], [0.18, 10.26, 36.84], [6.33, 5.63, 36.84], [-2.9, 10.03, 36.85], [0.18, 7.76, 36.84], [7.87, 5.63, 35.31], [-7.51, 5.63, 35.31], [0.2, 7.51, 33.81], [-2.84, 10.27, 33.82], [0.19, 12.13, 33.76], [0.11, 10.01, 33.77], [-2.88, 7.75, 33.7], [-7.39, 5.49, 32.33], [-1.23, 12.17, 32.06], [-2.84, 7.57, 30.86], [0.09, 10.2, 30.67], [6.22, 5.67, 30.74], [-2.75, 10.1, 30.84], [0.24, 7.74, 31.0], [1.18, 12.22, 29.43], [-4.93, 5.63, 47.15], [6.25, 7.57, 45.94], [3.18, 10.21, 45.94], [-3.1, 5.63, 46.12], [-2.67, 3.57, 46.08], [3.48, 7.68, 46.07], [-1.28, 5.63, 44.62], [-4.27, 5.63, 44.32], [3.3, 7.49, 42.95], [-2.85, 3.77, 42.95], [-5.97, 5.63, 42.99], [3.23, 10.01, 43.02], [6.3, 7.77, 43.01], [-4.44, 5.63, 41.43], [-1.36, 5.63, 41.43], [6.33, 7.52, 39.9], [3.26, 10.26, 39.9], [-2.9, 5.63, 39.9], [-2.9, 3.5, 39.9], [3.26, 7.76, 39.89], [-1.36, 5.63, 38.37], [-4.44, 5.63, 38.37], [3.25, 7.52, 36.84], [-2.9, 3.74, 36.84], [-5.97, 5.63, 36.84], [3.26, 10.03, 36.85], [6.33, 7.76, 36.84], [-4.44, 5.63, 35.31], [-1.36, 5.63, 35.31], [6.34, 7.51, 33.83], [3.33, 10.29, 33.83], [-2.9, 5.6, 33.75], [-2.96, 3.47, 33.81], [3.26, 7.77, 33.76], [-1.28, 5.49, 32.31], [-4.31, 5.6, 32.06], [3.31, 7.68, 30.91], [-2.87, 3.72, 30.64], [-6.14, 5.65, 30.61], [3.54, 10.17, 30.5], [6.34, 7.77, 31.05], [-1.41, 5.67, 29.29], [1.22, 5.63, 47.15], [-6.05, 7.57, 45.94], [0.1, 3.68, 45.94], [3.06, 5.63, 46.12], [3.48, 3.57, 46.08], [0.41, 1.16, 46.07], [4.87, 5.63, 44.62], [1.89, 5.63, 44.32], [0.23, 0.97, 42.95], [3.31, 3.77, 42.95], [0.19, 5.63, 42.99], [0.15, 3.49, 43.02], [-6.0, 7.77, 43.01], [1.72, 5.63, 41.43], [4.79, 5.63, 41.43], [-5.98, 7.52, 39.9], [0.18, 3.74, 39.9], [3.26, 5.63, 39.9], [3.26, 3.5, 39.9], [0.18, 1.23, 39.89], [4.79, 5.63, 38.37], [1.72, 5.63, 38.37], [0.18, 1.0, 36.84], [3.26, 3.74, 36.84], [0.18, 5.63, 36.84], [0.18, 3.5, 36.85], [-5.97, 7.76, 36.84], [1.72, 5.63, 35.31], [4.79, 5.63, 35.31], [-5.95, 7.49, 33.78], [0.23, 3.75, 33.82], [3.27, 5.61, 33.79], [3.18, 3.47, 33.77], [0.21, 1.22, 33.7], [4.91, 5.54, 32.4], [1.9, 5.68, 32.08], [0.13, 1.12, 30.87], [3.29, 3.69, 30.74], [0.16, 5.64, 30.74], [0.49, 3.57, 30.82], [-5.84, 7.69, 30.84], [4.47, 5.72, 29.49]], "relaxed_positions_A": [[-2.31, 10.26, 7.41], [4.61, 5.04, 6.61], [-4.62, 6.46, 9.03], [-2.31, 8.11, 9.15], [-2.31, 9.79, 11.42], [4.62, 4.9, 11.42], [4.62, 6.53, 13.72], [-2.31, 8.16, 13.72], [-2.31, 9.79, 16.03], [4.62, 4.9, 16.03], [-4.62, 6.53, 18.34], [-2.31, 8.16, 18.34], [-2.31, 9.79, 20.65], [4.62, 4.9, 20.65], [-4.62, 6.53, 22.95], [-2.31, 8.16, 22.95], [-2.29, 9.96, 25.12], [4.6, 4.96, 25.23], [-4.6, 7.11, 26.81], [-2.38, 8.59, 27.55], [2.3, 3.73, 7.41], [-0.0, 5.04, 6.61], [-0.0, 12.99, 9.03], [-6.93, 8.11, 9.15], [2.31, 3.26, 11.42], [0.0, 4.9, 11.42], [0.0, 6.53, 13.72], [2.31, 1.63, 13.72], [2.31, 3.26, 16.03], [0.0, 4.9, 16.03], [0.0, 0.0, 18.34], [2.31, 1.63, 18.34], [2.31, 3.26, 20.65], [0.0, 4.9, 20.65], [0.0, 0.0, 22.95], [2.31, 1.63, 22.95], [2.26, 3.38, 25.18], [-0.11, 4.88, 25.24], [-8.72, 6.46, 27.47], [2.39, 2.0, 27.59], [2.3, 10.26, 7.41], [-0.0, 11.57, 6.61], [-0.0, 6.46, 9.03], [2.3, 8.11, 9.15], [2.31, 9.79, 11.42], [0.0, 11.42, 11.42], [0.0, 13.05, 13.72], [2.31, 8.16, 13.72], [2.31, 9.79, 16.03], [0.0, 11.42, 16.03], [0.0, 6.53, 18.34], [2.31, 8.16, 18.34], [2.31, 9.79, 20.65], [0.0, 11.42, 20.65], [0.0, 6.53, 22.95], [2.31, 8.16, 22.95], [2.32, 9.6, 25.39], [0.13, 11.4, 25.23], [-0.47, 6.55, 27.47], [2.06, 7.99, 27.67], [-2.31, 3.73, 7.41], [-4.62, 5.04, 6.61], [4.61, 6.46, 9.03], [6.92, 8.11, 9.15], [-2.31, 3.26, 11.42], [-4.62, 4.9, 11.42], [-4.62, 6.53, 13.72], [6.92, 8.16, 13.72], [-2.31, 3.26, 16.03], [-4.62, 4.9, 16.03], [4.62, 6.53, 18.34], [6.92, 8.16, 18.34], [-2.31, 3.26, 20.65], [-4.62, 4.9, 20.65], [4.62, 6.53, 22.95], [-2.31, 1.63, 22.95], [-2.23, 3.03, 25.41], [-4.58, 4.78, 25.31], [4.6, 6.62, 27.5], [7.15, 7.95, 27.73], [7.38, 5.64, 47.12], [0.1, 7.58, 45.91], [-2.98, 10.22, 45.91], [-0.02, 12.17, 46.1], [0.4, 10.11, 46.05], [-2.67, 7.69, 46.04], [-7.44, 5.64, 44.59], [-1.19, 12.17, 44.29], [-2.85, 7.5, 42.92], [0.23, 10.31, 42.92], [6.34, 5.64, 42.96], [-2.93, 10.02, 42.99], [0.15, 7.78, 42.98], [7.87, 5.64, 41.4], [-7.51, 5.64, 41.4], [0.18, 7.53, 39.87], [-2.9, 10.27, 39.87], [0.18, 12.17, 39.87], [0.18, 10.04, 39.87], [-2.9, 7.77, 39.87], [-7.51, 5.64, 38.34], [7.87, 5.64, 38.34], [-2.9, 7.53, 36.81], [0.18, 10.27, 36.81], [6.33, 5.64, 36.81], [-2.9, 10.04, 36.82], [0.18, 7.77, 36.81], [7.87, 5.64, 35.28], [-7.51, 5.64, 35.28], [0.2, 7.51, 33.79], [-2.84, 10.29, 33.78], [0.19, 12.13, 33.73], [0.08, 10.02, 33.81], [-2.89, 7.75, 33.71], [-7.41, 5.48, 32.32], [-1.23, 12.17, 32.05], [-2.84, 7.57, 30.86], [0.06, 10.2, 30.6], [6.21, 5.69, 30.74], [-2.77, 10.11, 30.89], [0.18, 7.74, 31.04], [1.2, 12.22, 29.44], [-4.93, 5.64, 47.12], [6.25, 7.58, 45.91], [3.17, 10.22, 45.91], [-3.1, 5.64, 46.1], [-2.67, 3.58, 46.05], [3.48, 7.69, 46.04], [-1.28, 5.64, 44.59], [-4.27, 5.64, 44.29], [3.3, 7.5, 42.92], [-2.85, 3.78, 42.92], [-5.97, 5.64, 42.96], [3.23, 10.02, 42.99], [6.3, 7.78, 42.98], [-4.44, 5.64, 41.4], [-1.36, 5.64, 41.4], [6.33, 7.53, 39.87], [3.26, 10.27, 39.87], [-2.9, 5.64, 39.87], [-2.9, 3.51, 39.87], [3.25, 7.77, 39.87], [-1.36, 5.64, 38.34], [-4.44, 5.64, 38.34], [3.25, 7.53, 36.81], [-2.9, 3.75, 36.81], [-5.98, 5.64, 36.81], [3.25, 10.04, 36.82], [6.33, 7.77, 36.81], [-4.44, 5.64, 35.28], [-1.36, 5.64, 35.28], [6.36, 7.52, 33.81], [3.34, 10.31, 33.8], [-2.9, 5.6, 33.74], [-2.97, 3.48, 33.88], [3.24, 7.78, 33.78], [-1.3, 5.48, 32.3], [-4.32, 5.6, 32.07], [3.32, 7.68, 30.92], [-2.88, 3.73, 30.57], [-6.16, 5.66, 30.61], [3.54, 10.18, 30.56], [6.32, 7.79, 31.1], [-1.39, 5.67, 29.29], [1.22, 5.64, 47.12], [-6.06, 7.58, 45.91], [0.1, 3.69, 45.91], [3.06, 5.64, 46.1], [3.48, 3.58, 46.05], [0.4, 1.17, 46.04], [4.87, 5.64, 44.59], [1.88, 5.64, 44.29], [0.23, 0.97, 42.92], [3.31, 3.78, 42.92], [0.19, 5.64, 42.96], [0.15, 3.5, 42.99], [-6.01, 7.78, 42.98], [1.72, 5.64, 41.4], [4.79, 5.64, 41.4], [-5.98, 7.53, 39.87], [0.18, 3.75, 39.87], [3.25, 5.64, 39.87], [3.25, 3.51, 39.87], [0.18, 1.24, 39.87], [4.79, 5.64, 38.34], [1.72, 5.64, 38.34], [0.18, 1.01, 36.81], [3.26, 3.75, 36.81], [0.18, 5.64, 36.81], [0.18, 3.51, 36.82], [-5.98, 7.77, 36.81], [1.72, 5.64, 35.28], [4.79, 5.64, 35.28], [-5.94, 7.49, 33.75], [0.24, 3.75, 33.79], [3.26, 5.63, 33.77], [3.17, 3.48, 33.79], [0.2, 1.22, 33.71], [4.89, 5.57, 32.39], [1.88, 5.7, 32.08], [0.14, 1.13, 30.84], [3.29, 3.7, 30.72], [0.14, 5.65, 30.74], [0.49, 3.58, 30.87], [-5.87, 7.69, 30.91], [4.48, 5.73, 29.49]], "largest_force_eV_per_A": 0.061}, "notes_on_the_results": {"warnings": ["Ba₂PbO₄'s bare levels, and so the dipole, are those of its partly filled plane, and may be far from a real surface's. So may the line-up, where the crystals hardly bond."]}, "run_times": ["structure search with the learned potential PET-MAD and D3 (206 atoms): 378 s on 16 vCPUs (AMD EPYC).", "r²SCAN+rVV10 potentials and edges of a bulk crystal in our DFT code, 2 runs (2 to 7 atoms): 4 to 9 s each on 16 vCPUs (AMD EPYC, Intel Xeon).", "HSE06 band edges of a bulk crystal in our DFT code, 2 runs (2 to 7 atoms): 9 to 12 s each on 16 vCPUs (AMD EPYC, Intel Xeon).", "r²SCAN+rVV10 relaxation of a slab in our DFT code, 3 runs (80 to 206 atoms): 52 to 2,634 s each on 16 vCPUs (AMD EPYC, Intel Xeon).", "r²SCAN+rVV10 single point of a slab in our DFT code, 3 runs (80 to 206 atoms): 51 to 747 s each on 16 vCPUs (AMD EPYC, Intel Xeon)."]}